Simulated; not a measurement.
{"series": "Adsorption of the secondary amines on fluorinated α-Al₂O₃(0001), with 15.3 bridging F per nm²", "what_changes": "the alkyl groups", "about": "These values are gathered from the members' own records, and the series may have further members that aren't given here. A pair of members is compared in the methods that have both. The methods disagree on it if two put it in opposite orders, each by more than any stated margin, and it's otherwise too close to tell if one is within that margin. Signs are counted likewise. A percentage is null where the mean size is within the margin. Agreement between methods doesn't show that they're right.", "quantities": [{"quantity": "adsorption energy, in eV", "methods_and_checks": ["Plane-wave PAW DFT, with one adsorbate in a periodic slab's cell. A learned potential proposed the poses, r²SCAN+rVV10 relaxed the best, and the other functionals took its lowest structure, which they relaxed again on metals and left as it was elsewhere, so another form may be lower in them. Each value is for the lowest structure found in which the adsorbate stays whole, counted from the clean slab and the free adsorbate, and is negative for binding. A member that reacted in every start, or in effect in its lowest structure, is missing. Reactions weren't searched for and no barrier was calculated, so a member with no remark on a lower product may be only metastable too. Members can also differ in their cell, as each one's coverage shows, and unlike surfaces in their slab's thickness and in how fully they're ended."], "members": [{"member": "HNMe2", "note": "0.7 per nm²; no bond to the surface; its class is unchecked against measurements", "r²SCAN+rVV10": -0.27, "rev-vdW-DF2": -0.23, "RPBE-D3": -0.28, "HSE06-D3": -0.3, "ωB97M-V": -0.28}, {"member": "HNEtMe", "note": "0.7 per nm²; no bond to the surface; its class is unchecked against measurements", "r²SCAN+rVV10": -0.39, "rev-vdW-DF2": -0.33, "RPBE-D3": -0.35, "HSE06-D3": -0.42, "ωB97M-V": -0.42}, {"member": "HNEt2", "note": "0.7 per nm²; no bond to the surface; its class is unchecked against measurements", "r²SCAN+rVV10": -0.41, "rev-vdW-DF2": -0.35, "RPBE-D3": -0.39, "HSE06-D3": -0.46, "ωB97M-V": -0.45}], "agreement": {"margin": 0.05, "all methods": {"on_each_member's_sign": {"agree": 3, "disagree": 0}, "on_each_pair's_order": {"agree": 2, "disagree": 0, "too_close_to_tell": 1}}, "rev-vdW-DF2 against r²SCAN+rVV10": {"on_each_member's_sign": {"agree": 3, "disagree": 0}, "on_each_pair's_order": {"agree": 2, "disagree": 0, "too_close_to_tell": 1}, "mean_difference": 0.0533, "mean_absolute_difference_as_percent_of_the_mean_size": 15.0, "mean_absolute_difference_in_changes_between_members_as_percent_of_their_mean_size": 14.3}, "RPBE-D3 against r²SCAN+rVV10": {"on_each_member's_sign": {"agree": 3, "disagree": 0}, "on_each_pair's_order": {"agree": 2, "disagree": 0, "too_close_to_tell": 1}, "mean_difference": 0.0167, "mean_absolute_difference_as_percent_of_the_mean_size": 6.5, "mean_absolute_difference_in_changes_between_members_as_percent_of_their_mean_size": 35.7}, "HSE06-D3 against r²SCAN+rVV10": {"on_each_member's_sign": {"agree": 3, "disagree": 0}, "on_each_pair's_order": {"agree": 2, "disagree": 0, "too_close_to_tell": 1}, "mean_difference": -0.0367, "mean_absolute_difference_as_percent_of_the_mean_size": 10.3, "mean_absolute_difference_in_changes_between_members_as_percent_of_their_mean_size": 14.3}, "ωB97M-V against r²SCAN+rVV10": {"on_each_member's_sign": {"agree": 3, "disagree": 0}, "on_each_pair's_order": {"agree": 2, "disagree": 0, "too_close_to_tell": 1}, "mean_difference": -0.0267, "mean_absolute_difference_as_percent_of_the_mean_size": 7.5, "mean_absolute_difference_in_changes_between_members_as_percent_of_their_mean_size": 21.4}}}]}